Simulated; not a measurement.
{"series": "Wet etching by H₂O₂ with NH₃, as an oxidant, with 3 further water molecules: Si(SiH₃)–SiH₃, with H or OH on the centre", "what_changes": "the number of OH groups on the centre", "about": "These values are gathered from the members' own records, and the series may have further members that aren't given here. A pair of members is compared in the methods that have both. The methods disagree on it if two put it in opposite orders, each by more than any stated margin, and it's otherwise too close to tell if one is within that margin. Signs are counted likewise. A percentage is null where the mean size is within the margin. Agreement between methods doesn't show that they're right.", "quantities": [{"quantity": "the free-energy barrier at 25 °C, in kJ/mol, as the largest rise from the separate reactants, their complex or an intermediate", "methods_and_checks": ["Each cluster is a free molecule, whose name gives the bond that breaks after a dash, or as atoms 1 and 2 of its SMILES, and one step's rate isn't a film's etch rate. The functionals' values are def2-TZVPD single points by PySCF 2.15.1, in SMD water unless another continuum is named, on B3LYP-D4's structures, which a learned potential proposed, and with B3LYP-D4's vibrations. Any CCSD(T) is Psi4 1.11's DLPNO, with MP2's correction to the basis limit and ωB97M-V's solvation. The separate reactants are the cluster alone, and the etchant with its waters, each at 1 mol/L but for water, which is pure. Every method's barrier is along the path whose top is the lowest found by ωB97M-V, though it may start from a minimum beside that path, and every method's highest free energy is on that same path, which needn't be the lowest by the other methods. These calculations missed their check against measurements. ωB97M-V's barriers are 13 kJ/mol (17%) off on average for molecules in water, and order 49 of 53 clearly different pairs rightly, but its differences are about as far off as the measured ones are large. Against films' etch rates it's 27 kJ/mol (30%) off for Si, Ge and their compounds, and 44 (54%) too low for metals' oxides. It orders only 24 of 35 clear pairs of films rightly, and wrongly makes nitride faster than silica in dilute HF, and Ge slower than Si in H₂O₂.", "In our oxidations by peroxides, ωB97M-V is on average 14 kJ/mol (about 12% of the barrier) above CCSD(T) at 100 highest saddles whose O–O is over 1.7 Å, by up to 49, but on average level with it at 292 shorter ones. So a barrier with a long O–O is probably too high, and its choice between two mechanisms with unlike O–O lengths is unreliable.", "The products' complex is the lowest oxidised form that was found, which may lie further steps beyond the last saddle.", "The etchant's parts start together, and the cost of bringing them together from a dilute bath is left out."], "members": [{"member": "SiH₂(SiH₃)–SiH₃", "note": "Oxidation in several steps. Its zero leaves out the coming together of NH₃ and H₂O₂ from a dilute bath, whose free energy is +3 kJ/mol by ωB97M-V at 1 mol/L, from three waters round each.", "ωB97M-V": 86.0, "PBE0-D3(BJ)": 79.0, "LC-ωPBE-D3(BJ)": 106.4, "CCSD(T)": 85.4, "ωB97M-V in C-PCM": 90.6}, {"member": "SiH(SiH₃)(OH)–SiH₃", "note": "Oxidation in several steps. Its zero leaves out the coming together of NH₃ and H₂O₂ from a dilute bath, whose free energy is +3 kJ/mol by ωB97M-V at 1 mol/L, from three waters round each.", "ωB97M-V": 48.5, "PBE0-D3(BJ)": 42.9, "r²SCAN-D4": 33.1, "LC-ωPBE-D3(BJ)": 68.5, "ωB97M-V in C-PCM": 50.7}, {"member": "Si(SiH₃)(OH)₂–SiH₃", "note": "Oxidation in several steps. Its zero leaves out the coming together of NH₃ and H₂O₂ from a dilute bath, whose free energy is +3 kJ/mol by ωB97M-V at 1 mol/L, from three waters round each.", "ωB97M-V": 50.4, "PBE0-D3(BJ)": 52.9, "r²SCAN-D4": 47.0, "LC-ωPBE-D3(BJ)": 62.1, "ωB97M-V in C-PCM": 54.6}]}, {"quantity": "the path's highest free energy above the separate reactants at 25 °C, in kJ/mol", "methods_and_checks": ["Each cluster is a free molecule, whose name gives the bond that breaks after a dash, or as atoms 1 and 2 of its SMILES, and one step's rate isn't a film's etch rate. The functionals' values are def2-TZVPD single points by PySCF 2.15.1, in SMD water unless another continuum is named, on B3LYP-D4's structures, which a learned potential proposed, and with B3LYP-D4's vibrations. Any CCSD(T) is Psi4 1.11's DLPNO, with MP2's correction to the basis limit and ωB97M-V's solvation. The separate reactants are the cluster alone, and the etchant with its waters, each at 1 mol/L but for water, which is pure. Every method's barrier is along the path whose top is the lowest found by ωB97M-V, though it may start from a minimum beside that path, and every method's highest free energy is on that same path, which needn't be the lowest by the other methods. These calculations missed their check against measurements. ωB97M-V's barriers are 13 kJ/mol (17%) off on average for molecules in water, and order 49 of 53 clearly different pairs rightly, but its differences are about as far off as the measured ones are large. Against films' etch rates it's 27 kJ/mol (30%) off for Si, Ge and their compounds, and 44 (54%) too low for metals' oxides. It orders only 24 of 35 clear pairs of films rightly, and wrongly makes nitride faster than silica in dilute HF, and Ge slower than Si in H₂O₂.", "In our oxidations by peroxides, ωB97M-V is on average 14 kJ/mol (about 12% of the barrier) above CCSD(T) at 100 highest saddles whose O–O is over 1.7 Å, by up to 49, but on average level with it at 292 shorter ones. So a barrier with a long O–O is probably too high, and its choice between two mechanisms with unlike O–O lengths is unreliable.", "The products' complex is the lowest oxidised form that was found, which may lie further steps beyond the last saddle.", "The etchant's parts start together, and the cost of bringing them together from a dilute bath is left out."], "members": [{"member": "SiH₂(SiH₃)–SiH₃", "ωB97M-V": 86.0, "PBE0-D3(BJ)": 79.0, "LC-ωPBE-D3(BJ)": 106.4, "CCSD(T)": 85.4, "ωB97M-V in C-PCM": 90.6}, {"member": "SiH(SiH₃)(OH)–SiH₃", "ωB97M-V": 48.5, "PBE0-D3(BJ)": 42.9, "r²SCAN-D4": 33.1, "LC-ωPBE-D3(BJ)": 68.5, "ωB97M-V in C-PCM": 50.7}, {"member": "Si(SiH₃)(OH)₂–SiH₃", "ωB97M-V": 50.4, "PBE0-D3(BJ)": 52.9, "r²SCAN-D4": 47.0, "LC-ωPBE-D3(BJ)": 62.1, "ωB97M-V in C-PCM": 54.6}]}]}